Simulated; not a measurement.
{"series": "Adsorption of the compounds MCl3 on α-cristobalite SiO₂(101) with 2.4 OSiMe₃ and 2.4 OH per nm², beyond DFT", "what_changes": "the central atom M", "about": "These values are gathered from the members' own records, and the series may have further members that aren't given here. A pair of members is compared in the methods that have both. The methods disagree on it if two put it in opposite orders, each by more than any stated margin, and it's otherwise too close to tell if one is within that margin. Signs are counted likewise. A percentage is null where the mean size is within the margin. Agreement between methods doesn't show that they're right.", "quantities": [{"quantity": "adsorption energy, in eV", "methods_and_checks": ["Plane-wave PAW DFT, with one adsorbate in a periodic slab's cell. A learned potential proposed the poses, r²SCAN+rVV10 relaxed the best, and the other functionals took its lowest structure, which they relaxed again on metals and left as it was elsewhere, so another form may be lower in them. Each value is for the lowest structure found in which the adsorbate stays whole, counted from the clean slab and the free adsorbate, and is negative for binding. A member that reacted in every start, or in effect in its lowest structure, is missing. Reactions weren't searched for and no barrier was calculated, so a member with no remark on a lower product may be only metastable too. Members can also differ in their cell, as each one's coverage shows, and unlike surfaces in their slab's thickness and in how fully they're ended. The methods beyond DFT are single points on r²SCAN+rVV10's structures. The RPA takes the whole slab and PBEsol's orbitals, and rSE adds renormalised single excitations. A CCSD(T)-corrected value is RPA+rSE's on the slab, or failing that r²SCAN+rVV10's, plus CCSD(T)'s difference from it on a capped cluster."], "members": [{"member": "BCl3", "note": "0.6 per nm²; B bonded to the surface's O at 1.61 Å, reaching below the outermost atoms; the search also met a lower product of a reaction, at -0.99 eV in r²SCAN+rVV10; in r²SCAN+rVV10 its class is unchecked against measurements; its own record has a doubt; in CCSD(T) its class is unchecked against measurements", "CCSD(T)-corrected": -0.53, "RPA+rSE": -0.48, "RPA": -0.32, "r²SCAN+rVV10": -0.53, "rev-vdW-DF2": -0.4, "RPBE-D3": -0.2, "HSE06-D3": -0.59, "ωB97M-V": -0.67}, {"member": "AlCl3", "note": "0.6 per nm²; Al bonded to the surface's O at 1.89 Å, hydrogen-bonded, reaching below the outermost atoms; counted from the monomer, though its vapour can be largely dimers; in r²SCAN+rVV10 its class is unchecked against measurements; its own record has a doubt; in CCSD(T) its class is unchecked against measurements", "CCSD(T)-corrected": -1.53, "RPA+rSE": -1.51, "RPA": -1.29, "r²SCAN+rVV10": -1.59, "rev-vdW-DF2": -1.35, "RPBE-D3": -1.19, "HSE06-D3": -1.65, "ωB97M-V": -1.68}], "agreement": {"margin": 0.05, "all methods": {"on_each_member's_sign": {"agree": 2, "disagree": 0}, "on_each_pair's_order": {"agree": 1, "disagree": 0}}, "RPA+rSE against CCSD(T)-corrected": {"on_each_member's_sign": {"agree": 2, "disagree": 0}, "on_each_pair's_order": {"agree": 1, "disagree": 0}, "mean_difference": 0.035, "mean_absolute_difference_as_percent_of_the_mean_size": 3.4, "mean_absolute_difference_in_changes_between_members_as_percent_of_their_mean_size": 3.0}, "RPA against CCSD(T)-corrected": {"on_each_member's_sign": {"agree": 2, "disagree": 0}, "on_each_pair's_order": {"agree": 1, "disagree": 0}, "mean_difference": 0.225, "mean_absolute_difference_as_percent_of_the_mean_size": 21.8, "mean_absolute_difference_in_changes_between_members_as_percent_of_their_mean_size": 3.0}, "r²SCAN+rVV10 against CCSD(T)-corrected": {"on_each_member's_sign": {"agree": 2, "disagree": 0}, "on_each_pair's_order": {"agree": 1, "disagree": 0}, "mean_difference": -0.03, "mean_absolute_difference_as_percent_of_the_mean_size": 2.9, "mean_absolute_difference_in_changes_between_members_as_percent_of_their_mean_size": 6.0}, "rev-vdW-DF2 against CCSD(T)-corrected": {"on_each_member's_sign": {"agree": 2, "disagree": 0}, "on_each_pair's_order": {"agree": 1, "disagree": 0}, "mean_difference": 0.155, "mean_absolute_difference_as_percent_of_the_mean_size": 15.0, "mean_absolute_difference_in_changes_between_members_as_percent_of_their_mean_size": 5.0}, "RPBE-D3 against CCSD(T)-corrected": {"on_each_member's_sign": {"agree": 2, "disagree": 0}, "on_each_pair's_order": {"agree": 1, "disagree": 0}, "mean_difference": 0.335, "mean_absolute_difference_as_percent_of_the_mean_size": 32.5, "mean_absolute_difference_in_changes_between_members_as_percent_of_their_mean_size": 1.0}, "HSE06-D3 against CCSD(T)-corrected": {"on_each_member's_sign": {"agree": 2, "disagree": 0}, "on_each_pair's_order": {"agree": 1, "disagree": 0}, "mean_difference": -0.09, "mean_absolute_difference_as_percent_of_the_mean_size": 8.7, "mean_absolute_difference_in_changes_between_members_as_percent_of_their_mean_size": 6.0}, "ωB97M-V against CCSD(T)-corrected": {"on_each_member's_sign": {"agree": 2, "disagree": 0}, "on_each_pair's_order": {"agree": 1, "disagree": 0}, "mean_difference": -0.145, "mean_absolute_difference_as_percent_of_the_mean_size": 14.1, "mean_absolute_difference_in_changes_between_members_as_percent_of_their_mean_size": 1.0}}}]}